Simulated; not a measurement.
{"what": "One Cl atom of 25 eV hits bare W(110), along the normal, as an ion from a plasma would", "aimed_at": "point 1 of an evenly scattered sequence", "series": "Other records change one of the energy, the projectile, the angle, the aim and the surface.", "method": "Born–Oppenheimer dynamics on r²SCAN forces from plane-wave PAW DFT in VASP, at a cutoff of 400 eV, with the PAW files W_sv_GW and Cl_h, the Γ point, Gaussian smearing of 0.2 eV and no dipole correction. Our script moved the atoms by velocity Verlet, with a varying time step. The slab was relaxed in r²SCAN, to forces of 0.03 eV/Å, and starts at rest, with no thermal or zero-point motion. The Cl arrives as a neutral atom with 25 eV far from the surface, and stands for an ion that has been neutralised on its way in. It starts 1.0 Å beyond a bond's length, without spin, which the metal would soon quench, and at the speed that gives the total energy of the spin-polarised atom far away. The atoms at the slab's back are on weak springs, with friction and a mass of at least 16 daltons, so that they take up the shock as a deep solid would. Atoms over 5.4 Å to the side of the first contact have a weaker friction, which takes up what would have spread sideways, unless the projectile has touched them or they're off their sites. Spin-polarised states are tried as atoms come loose, but only for H and for those with two or more unpaired electrons when free, and not always for fast ones, which can be taken out from 1 Å beyond a bond's length. If a trial's state is lower, and the atom or group that gains the moment is loose, that gets the difference back as motion, having been pulled back by too high a state. Otherwise the difference is lost. Whatever comes clear of the slab is taken out of the cell, and its energy is corrected for the rest of its way by calculating it and the slab apart. The run ends 60 fs after the last atom had 1 eV or was on its way out, or at a limit of time or steps. It goes on for up to 510 fs after the hardest collision while a halogen, or a projectile heavier than He, is driven in and most of the energy is potential, since it may then rebound. If a bond has changed, an atom other than H is over 2 Å from its place, or the slab has gained or lost an atom, it's then relaxed with its back held, which is a sudden quench.", "surface": "The slab was cut from the bulk crystal, with 5 atomic layers. The lowest 2 are held at the bulk's places. For this impact it was repeated sideways, to 2.17 times the area. The cell is W₁₃₀, over 184 Å², and 8.9 Å thick. Here only 26 atoms count as its back, and the rest are free.", "known_errors": "This is one trajectory, and no yield or mean. The first collision changes smoothly with the aim and the energy, but what leaves and what damage stays can change wholly with a shift of a few tenths of an Å, as a real surface's vibrations would bring. The surface is undamaged, where one under a plasma is soon disordered. The electrons stay in their ground state, so an ion's neutralisation energy and any heating of the electrons are left out. Along the part of its path that lies no more than 1 Å outside the slab, Lindhard and Scharff's formula puts the projectile's loss to them at 0.2 eV (under 1% of its energy), which is only a rough guide for so slow an atom. The usual cells' sizes and frictions were tested with the learned potential NEP89 and a ZBL repulsion, on 780 impacts of Ar at 25 to 75 eV on 13 surfaces, against cells of about 800 to 1,500 atoms, which for the amorphous ones were wider but no deeper. The projectile's fate was the same in 97%, and the energy that it kept differed by a mean 0.4% of the impact's. Where either cell lost an atom off its top, both lost as many in about 70%. The counts of broken bonds differed by 28% of their mean. This sort of impact hasn't been checked against measurements.", "depths": "Depths count down from the host's top, which is the highest atom of its own elements in the slab at rest, outside any loose molecule, and are negative above that. Bonds are judged by distance.", "first_atoms_near_the_line_of_flight_in_r²SCAN": [{"atom": "W", "depth_Å": 0.0, "off_the_line_by_Å": 0.87, "bonded_to": "10 W", "its_shortest_bond_Å": 2.67, "Bader_charge_e": -0.06}, {"atom": "W", "depth_Å": 2.15, "off_the_line_by_Å": 0.84, "bonded_to": "14 W", "its_shortest_bond_Å": 2.67, "Bader_charge_e": 0.05}, {"atom": "W", "depth_Å": 4.4, "off_the_line_by_Å": 0.87, "bonded_to": "14 W", "its_shortest_bond_Å": 2.74, "Bader_charge_e": 0.01}, {"atom": "W", "depth_Å": 6.64, "off_the_line_by_Å": 0.84, "bonded_to": "14 W", "its_shortest_bond_Å": 2.67, "Bader_charge_e": 0.05}], "outcome_in_r²SCAN": "The Cl is reflected, and keeps 14.20 eV (56.8% of its energy). Nothing else leaves within 315 fs. No bond is left broken or new.", "the_trajectory_in_r²SCAN": {"fs": 315, "steps": 122, "the_projectile's_greatest_depth_Å": -1.0, "its_closest_approaches_Å": {"W": 1.53}, "what_came_clear": [{"what": "Cl", "through": "the top", "clear_after_fs": 71, "kinetic_energy_far_away_eV": 14.2, "degrees_from_the_normal": 48, "turned_by_degrees": 132, "cost_of_the_rest_of_its_way_when_taken_out_eV": 1.58}], "greatest_kinetic_energy_of_one_of_the_slab's_atoms_eV": {"W": {"in_the_trajectory": 7.53, "from_a_head-on_collision_of_two_free_atoms": 13.55}}, "where_the_energy_is_at_the_end_eV": {"the_motion_of_all_that_left": 14.2, "the_motion_of_all_that_stayed": 3.16, "potential_energy": 4.45, "taken_up_by_friction": 3.12, "lost_by_the_total's_error": 0.07}, "some_steps": {"columns": ["fs", "the projectile's depth, Å", "its kinetic energy, eV", "its nearest atom, Å", "the slab's kinetic energy, eV", "the potential energy, eV"], "rows": [[0.7, -3.46, 26.74, "W 3.57", 0.0, -1.74], [5.9, -2.83, 27.75, "W 2.96", 0.0, -2.76], [11.0, -2.2, 28.44, "W 2.36", 0.01, -3.46], [16.2, -1.57, 23.66, "W 1.80", 0.03, 1.27], [20.7, -1.15, 10.18, "W 1.53", 1.54, 13.37], [24.4, -1.01, 12.17, "W 1.66", 5.46, 7.26], [31.5, -1.04, 14.73, "W 1.90", 7.88, 2.31], [38.7, -1.31, 14.61, "W 1.87", 8.21, 2.11], [45.4, -1.77, 17.94, "W 2.21", 7.42, -0.45], [51.7, -2.24, 17.94, "W 2.71", 5.88, 1.1], [58.2, -2.71, 17.04, "W 3.17", 4.92, 2.95], [64.8, -3.17, 16.29, "W 3.41", 4.8, 3.81], [110.6, null, null, null, 3.36, 7.26], [278.6, null, null, null, 3.85, 4.19]]}}, "the_hardest_collision": {"about": "The step with the greatest force on the projectile, before anything had left. Its potential energy counts from the slab at rest and the projectile far away, and is a single point in each method on r²SCAN's structures. ", "fs": 20.7, "depth_Å": -1.15, "nearest_atom": "W", "distance_Å": 1.53, "r²SCAN_force_eV_per_Å": 70.0, "the_projectile's_kinetic_energy_eV": 10.18, "potential_energy_eV": {"r²SCAN": 13.37, "r²SCAN+rVV10": 13.16, "PBEsol": 12.5, "RPBE": 14.22}, "the_methods'_spread": "1.72 eV, which is 7% of the impact's energy"}, "starting_structure": {"about": "36 atoms at and beneath the first contact, relaxed in r²SCAN. All places are in Cartesian Å, with x and y from the aim, and z from the host's top. The line of flight crosses x = y = 0 at z = 2.00.", "cell": [[8.579, -10.784, 0.0], [13.821, 4.044, 0.0], [0.0, 0.0, 22.9]], "atoms": ["W -0.59 -0.64 0.00", "W -0.11 2.05 0.00", "W 2.27 0.71 0.00", "W 1.80 -1.99 0.00", "W -2.97 0.70 0.00", "W -1.06 -3.34 0.00", "W -3.45 -1.99 0.00", "W -2.49 3.40 0.00", "W 2.75 3.40 0.00", "W 4.66 -0.64 0.00", "W 0.37 4.75 0.00", "W 1.32 -4.69 0.00", "W 4.18 -3.34 0.00", "W 5.13 2.05 0.00", "W -5.35 2.05 0.00", "W -5.83 -0.64 0.00", "W 0.84 0.03 -2.15", "W -1.54 1.38 -2.15", "W -2.02 -1.32 -2.15", "W 0.37 -2.67 -2.15", "W 1.32 2.73 -2.15", "W 3.23 -1.32 -2.15", "W 3.70 1.38 -2.15", "W -1.06 4.07 -2.15", "W -4.40 0.03 -2.15", "W -2.49 -4.01 -2.15", "W -3.92 2.73 -2.15", "W 2.75 -4.01 -2.15", "W -0.11 -5.36 -2.15", "W -0.59 -0.64 -4.40", "W -0.11 2.05 -4.40", "W 2.27 0.70 -4.40", "W 1.80 -1.99 -4.40", "W -2.97 0.70 -4.40", "W -1.06 -3.34 -4.40", "W -3.45 -1.99 -4.40"]}, "run_times": ["r²SCAN relaxation in VASP, 2 runs (130 atoms): 6,508 to 8,967 s each on 32 vCPUs (AMD EPYC).", "single points of a free atom or molecule in VASP, in several spin states (r²SCAN) (1 atoms): 28 s on 16 vCPUs (AMD EPYC).", "a leg of a r²SCAN trajectory in VASP, 2 runs (131 atoms): 11,147 to 12,133 s each on 32 vCPUs (AMD EPYC).", "single points in VASP (r²SCAN, r²SCAN+rVV10, PBEsol, RPBE), 2 runs (130 to 131 atoms): 1,270 to 1,585 s each on 32 vCPUs (Intel Xeon).", "single points of a free atom or molecule in VASP, in several spin states (r²SCAN, r²SCAN+rVV10, PBEsol, RPBE) (1 atoms): 68 s on 16 vCPUs (AMD EPYC).", "r²SCAN single point in VASP, with Bader's charges by critic2 (130 atoms): 938 s on 32 vCPUs (AMD EPYC)."]}